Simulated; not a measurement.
{"material": "R-3m PdCoO₂(0001) on R-3m KLaTe₂(10-14)", "family": "metals on semiconductors and insulators", "design": {"substrate": "KLaTe2", "film": "PdCoO2", "fit": 1}, "method": "One abrupt interface between two stoichiometric slabs in vacuum, at 0 K, with the film strained to the substrate. Indices are on the axes of each space group's standard setting. Each crystal was relaxed beforehand in r²SCAN+rVV10 in VASP. The learned potential PET-MAD ranked its faces and endings, and with D3 chose the arrangement, and but for magnetic metals and some other magnets set the film's thinning and inner displacements and each slab's far face, which DFT holds as they are. r²SCAN+rVV10 in our DFT code (PAW, 480 eV, dipole correction) relaxed up to 6 Å on each side of the interface, and the same atoms of each slab alone, for up to three pairs of endings. The values are those of the pair with the highest work of separation less the cost of its two cuts, which is the potential's less what the bare slabs gain in DFT. Band edges are those of the unstrained bulk crystals in HSE06, plus any spin–orbit shift from r²SCAN in VASP, lined up by the atoms' potentials in each slab's middle, and followed to the interface along any field there.", "check_against_measurements": {"summary": "The barriers were compared with published measurements on 249 pairs, whatever face was measured and with a pair's two barriers related by its measured gap, and were 0.45 eV off for electrons and 0.53 for holes (root mean square), with the largest misses on wide gaps. Their differences between two substrates under one metal beat predicting none, though for electrons only narrowly without the gaps of over 5 eV, but those between two metals on one substrate didn't: they were 0.44 eV off against 0.38, though 70% of those measured at 0.2 eV or more had the right sign. The works were compared with those of 62 pairs, mostly from liquid drops on ceramics or glass and then raised by 28% (the median by which the solid metals' calculated surface energies exceed their liquids' measured surface tensions), and were 0.76 J/m² too high on average, most of all on nitrides, SiC and diamond, and their differences were worse than predicting none (1.04 against 0.54 J/m²). The dipole is unchecked. Where two metals' barriers were calculated to differ by 0.65 eV or more, the measured difference was typically a third of that, so a ranking of metals is the calculation's, and may not hold in real contacts. The 25 electron barriers that were calculated at 0.6 eV or less, with 1.5 eV or more for holes, were 0.5 eV too low on average. About a fifth of the library was added after this comparison: most of its magnets, ordered alloys and semimetals, every crystal of over 24 atoms, and those with Pr, Nd or a noble gas. Eleven electron barriers with those metals, seven of them Cr's, were then 0.77 eV off, or 0.43 without Cr on BN, which was 2.2 eV too low. Three more were stopped unfinished.", "properties": {"electron barrier": {"bar": "missed, with an error in a change of substrate of 0.63 eV, against a bar of 0.40 and 1.31 for predicting no change", "least_change_taken_as_resolved": "0.65 eV"}, "hole barrier": {"bar": "missed, with an error in a change of substrate of 0.80 eV, against a bar of 0.40 and 1.71 for predicting no change", "least_change_taken_as_resolved": "0.8 eV"}}, "failed": {"a barrier's change between two metals on one substrate": "an error of 0.44 eV, against a bar of 0.40 and 0.38 for predicting no change", "work of separation": "an error in a change of 1.04 J/m², against a bar of 0.45 and 0.54 for predicting no change"}}, "known_limit": "Against measurements of liquid metals on crystals with a gap, this method's works of separation did worse than predicting no change. They are those of ideal, clean faces, and can be many times the measured ones, above all on diamond, SiC and nitrides. Our DFT code often warns that a k-mesh, which is shifted off Γ, lacks the crystal's symmetry. For 107 bulk crystals with that warning, the HSE06 gaps were within 0.1 eV of VASP's. Its effect on the slabs is untested.", "warnings": ["Nothing tests how far the two crystals would react in time, or whether this interface could be grown. Other faces, endings or oxygen contents can give very different values."], "substrate": {"formula": "KLaTe2", "space_group": "R-3m", "lattice_lengths_A": [4.692, 4.692, 24.261], "face": "(10-14)", "cells_in_the_ending": 1, "outer_planes_before_relaxing": "KLaTe₂, KLaTe₂ at 3.5 Å", "on_the_relaxed_bare_face": "each element's outermost atom lies at a depth of 0.0 Å for Te, 0.1 Å for K and 0.4 Å for La", "hse06_gap_eV": 1.96, "r2scan_rvv10_gap_without_spin_orbit_coupling_eV": 1.93, "spin_orbit_coupling_included": true, "bare_ionisation_energy_eV": 4.82, "bare_electron_affinity_eV": 2.86}, "film": {"formula": "PdCoO2", "space_group": "R-3m", "lattice_lengths_A": [2.817, 2.817, 17.74], "face": "(0001)", "cells_in_the_ending": 1, "outer_planes_before_relaxing": "Pd, O at 2.0 Å, Co at 3.0 Å", "on_the_relaxed_bare_face": "each element's outermost atom lies at a depth of 0.0 Å for Pd, 2.0 Å for O and 3.0 Å for Co", "note": "The lattice lengths are the unstrained crystal's, and the bare levels the strained film's.", "bare_work_function_eV": 4.52}, "fit": "20 cells of PdCoO₂(0001) on 3 of KLaTe₂(10-14), with [01-10] along [20-2-1], in 137.0 Å² and 232 atoms; the film is strained by −0.1% and −0.2% in the plane and +0.3% along its normal", "values": {"electron_barrier_eV": 0.59, "hole_barrier_eV": 1.37, "work_of_separation_J_per_m2": 2.37, "shortest_distance_across_A": 2.5, "interface_dipole_eV": 1.06}, "standard_errors": {}, "definitions": {"electron_barrier_eV": "The substrate's conduction edge less the Fermi level.", "hole_barrier_eV": "The Fermi level less the substrate's valence edge.", "work_of_separation_J_per_m2": "The energy to part the interface into two relaxed slabs, with the film still strained.", "shortest_distance_across_A": "The shortest distance between an atom of the substrate and one of the film.", "interface_dipole_eV": "How far joining raises the film's levels against the substrate's, from where a common vacuum level puts them."}, "search": ["the learned potential PET-MAD, with D3's dispersion, relaxed 32 placings of 2 pairs of endings, and has a work of separation of 2.18 J/m² for this one", "KLaTe₂ ends, before relaxing and in one cell of its face, in KLaTe₂, KLaTe₂ at 3.5 Å", "PdCoO₂ ends, before relaxing and in one cell of its face, in Pd, O at 2.0 Å, Co at 3.0 Å"], "other_endings": ["in the same DFT with PdCoO₂ ending in O, Co at 1.0 Å, O at 1.9 Å, which ranks 0.62 J/m² behind: electron barrier 1.56 eV, hole barrier 0.40 eV, dipole +3.45 eV and work of separation 1.77 J/m², with a bare work function of 7.87 eV for PdCoO₂ and O–Te nearest across (its joined cell's furthest atom, of Te, moved 1.20 Å; less sure, for a rearranged joined cell)"], "bonding": "shortest distance across 2.50 Å (Pd–La, the film's atom first); contacts within 1.17 times their covalent radii and 0.7 Å of both atoms' shortest: Pd–La 5.8 per nm² at 2.50–3.10 Å, Pd–Te 12.4 per nm² at 2.56–3.15 Å, Pd–K 4.4 per nm² at 2.97–3.23 Å", "structure": {"cell_A": [[0.0, 9.734, 0.0], [-14.075, 0.0, 0.0], [0.0, 0.0, 43.2]], "symbols": "Te K La Te Te K La Te Te K La Te Te K La Te Te K La Te Te K La Te Te K La Te Te K La Te Te K La Te Te K La Te Te K La Te Te K La Te Te K La Te Te K La Te Te K La Te Te K La Te Te K La Te Te K La Te O Co O Pd O Co O Pd O Co O Pd O Co O Pd O Co O Pd O Co O Pd O Co O Pd O Co O Pd O Co O Pd O Co O Pd O Co O Pd O Co O Pd O Co O Pd O Co O Pd O Co O Pd O Co O Pd O Co O Pd O Co O Pd O Co O Pd O Co O Pd O Co O Pd O Co O Pd O Co O Pd O Co O Pd O Co O Pd O Co O Pd O Co O Pd O Co O Pd O Co O Pd O Co O Pd O Co O Pd O Co O Pd O Co O Pd O Co O Pd O Co O Pd O Co O Pd O Co O Pd O Co O Pd O Co O Pd O Co O Pd", "substrate_atoms": 72, "positions_from_the_learned_potential_A": [[-9.38, 1.09, 7.01], [-7.03, 8.15, 7.16], [-7.03, 3.17, 7.39], [-4.69, 5.43, 7.31], [-7.04, 3.32, 10.51], [-4.69, 0.67, 10.53], [-4.69, 5.57, 10.54], [-7.04, 7.78, 10.68], [-9.38, 5.58, 13.79], [-7.04, 2.95, 13.92], [-7.04, 7.82, 13.92], [-4.69, 0.32, 14.05], [-7.04, 7.85, 17.16], [-4.69, 5.21, 17.3], [-4.69, 0.34, 17.3], [-7.04, 2.58, 17.43], [-9.38, 0.4, 20.48], [-7.03, 7.45, 20.63], [-7.04, 2.62, 20.63], [-4.69, 4.81, 20.85], [-7.02, 2.54, 24.14], [-9.43, 0.01, 23.71], [-9.34, 4.9, 24.14], [-6.98, 7.45, 24.25], [-4.69, 1.09, 7.01], [-2.34, 8.15, 7.16], [-2.34, 3.17, 7.39], [-0.0, 5.43, 7.31], [-2.35, 3.32, 10.51], [-0.0, 0.67, 10.53], [-14.07, 5.57, 10.54], [-2.35, 7.78, 10.68], [-4.69, 5.58, 13.79], [-2.35, 2.95, 13.92], [-2.35, 7.82, 13.92], [-0.0, 0.32, 14.05], [-2.35, 7.85, 17.16], [-0.0, 5.21, 17.3], [-0.0, 0.34, 17.3], [-2.35, 2.58, 17.43], [-4.69, 0.4, 20.48], [-2.35, 7.44, 20.62], [-2.34, 2.61, 20.65], [-0.01, 4.81, 20.84], [-2.36, 2.37, 24.16], [-4.64, 9.72, 23.69], [-4.72, 4.88, 24.14], [-2.39, 7.17, 24.23], [-14.07, 1.09, 7.01], [-11.72, 8.15, 7.16], [-11.73, 3.17, 7.39], [-9.38, 5.43, 7.31], [-11.73, 3.32, 10.51], [-9.38, 0.67, 10.53], [-9.38, 5.57, 10.54], [-11.73, 7.78, 10.68], [-14.08, 5.58, 13.79], [-11.73, 2.95, 13.92], [-11.73, 7.82, 13.92], [-9.38, 0.32, 14.05], [-11.73, 7.85, 17.16], [-9.38, 5.21, 17.3], [-9.38, 0.34, 17.3], [-11.73, 2.58, 17.43], [-14.07, 0.4, 20.48], [-11.73, 7.44, 20.61], [-11.73, 2.62, 20.65], [-9.37, 4.81, 20.84], [-11.75, 2.52, 24.08], [-14.05, 9.67, 23.71], [-0.01, 4.89, 24.14], [-11.7, 7.23, 24.15], [-9.61, 2.85, 36.19], [-9.61, 1.23, 35.33], [-9.61, 9.34, 34.34], [-9.61, 9.34, 32.37], [-9.62, 9.35, 30.38], [-9.61, 2.86, 29.42], [-9.61, 1.23, 28.5], [-9.63, 1.23, 26.44], [-11.02, 0.42, 36.19], [-11.02, 8.53, 35.33], [-11.02, 6.91, 34.34], [-11.02, 6.91, 32.37], [-11.03, 6.91, 30.38], [-11.02, 0.42, 29.42], [-11.01, 8.55, 28.46], [-11.06, 8.51, 26.37], [-9.61, 7.72, 36.19], [-9.61, 6.1, 35.33], [-9.61, 4.47, 34.34], [-9.61, 4.48, 32.37], [-9.62, 4.48, 30.39], [-9.62, 7.72, 29.43], [-9.61, 6.09, 28.51], [-9.65, 6.16, 26.38], [-11.02, 5.29, 36.19], [-11.02, 3.66, 35.33], [-11.02, 2.04, 34.34], [-11.02, 2.04, 32.37], [-11.02, 2.05, 30.38], [-11.02, 5.29, 29.43], [-11.01, 3.68, 28.46], [-11.03, 3.63, 26.36], [-12.43, 2.85, 36.19], [-12.43, 1.23, 35.33], [-12.43, 9.34, 34.34], [-12.43, 9.34, 32.37], [-12.43, 9.35, 30.38], [-12.43, 2.86, 29.42], [-12.44, 1.22, 28.45], [-12.38, 1.26, 26.34], [-13.83, 0.42, 36.19], [-13.83, 8.53, 35.33], [-13.83, 6.91, 34.34], [-13.84, 6.91, 32.37], [-13.83, 6.92, 30.38], [-13.84, 0.43, 29.42], [-13.84, 8.55, 28.5], [-13.8, 8.54, 26.44], [-12.43, 7.72, 36.19], [-12.43, 6.1, 35.33], [-12.43, 4.47, 34.34], [-12.43, 4.48, 32.37], [-12.43, 4.47, 30.39], [-12.43, 7.72, 29.42], [-12.44, 6.08, 28.48], [-12.41, 6.13, 26.4], [-13.83, 5.29, 36.19], [-13.83, 3.66, 35.33], [-13.83, 2.04, 34.34], [-13.84, 2.04, 32.37], [-13.83, 2.05, 30.38], [-13.84, 5.29, 29.44], [-13.84, 3.69, 28.5], [-13.8, 3.62, 26.36], [-1.17, 2.85, 36.19], [-1.17, 1.23, 35.33], [-1.17, 9.34, 34.34], [-1.17, 9.34, 32.37], [-1.17, 9.36, 30.38], [-1.17, 2.87, 29.42], [-1.15, 1.23, 28.46], [-1.2, 1.3, 26.36], [-2.57, 0.42, 36.19], [-2.57, 8.53, 35.33], [-2.57, 6.91, 34.34], [-2.58, 6.91, 32.37], [-2.58, 6.92, 30.38], [-2.58, 0.44, 29.42], [-2.58, 8.57, 28.47], [-2.55, 8.59, 26.39], [-1.17, 7.72, 36.19], [-1.17, 6.1, 35.33], [-1.17, 4.47, 34.34], [-1.17, 4.48, 32.37], [-1.17, 4.48, 30.39], [-1.17, 7.73, 29.43], [-1.15, 6.1, 28.48], [-1.19, 6.19, 26.4], [-2.57, 5.29, 36.19], [-2.57, 3.66, 35.33], [-2.57, 2.04, 34.34], [-2.58, 2.04, 32.37], [-2.58, 2.05, 30.37], [-2.58, 5.3, 29.43], [-2.58, 3.7, 28.46], [-2.56, 3.71, 26.38], [-3.98, 2.85, 36.19], [-3.98, 1.23, 35.33], [-3.98, 9.34, 34.34], [-3.98, 9.34, 32.37], [-3.98, 9.36, 30.38], [-3.98, 2.86, 29.41], [-4.0, 1.23, 28.46], [-3.89, 1.3, 26.38], [-5.39, 0.42, 36.19], [-5.39, 8.53, 35.33], [-5.39, 6.91, 34.34], [-5.39, 6.91, 32.37], [-5.39, 6.92, 30.37], [-5.39, 0.42, 29.41], [-5.38, 8.54, 28.46], [-5.48, 8.46, 26.38], [-3.98, 7.72, 36.19], [-3.98, 6.1, 35.33], [-3.98, 4.47, 34.34], [-3.98, 4.48, 32.37], [-3.98, 4.48, 30.38], [-3.98, 7.73, 29.42], [-4.0, 6.1, 28.48], [-3.9, 6.21, 26.38], [-5.39, 5.29, 36.19], [-5.39, 3.66, 35.33], [-5.39, 2.04, 34.34], [-5.39, 2.04, 32.37], [-5.39, 2.05, 30.37], [-5.39, 5.28, 29.43], [-5.38, 3.68, 28.47], [-5.45, 3.56, 26.34], [-6.8, 2.85, 36.19], [-6.8, 1.23, 35.33], [-6.8, 9.34, 34.34], [-6.8, 9.34, 32.37], [-6.8, 9.33, 30.37], [-6.8, 2.85, 29.41], [-6.8, 1.2, 28.46], [-6.81, 1.18, 26.37], [-8.2, 0.42, 36.19], [-8.2, 8.53, 35.33], [-8.2, 6.91, 34.34], [-8.21, 6.91, 32.37], [-8.2, 6.92, 30.38], [-8.21, 0.42, 29.43], [-8.23, 8.54, 28.46], [-8.18, 8.47, 26.38], [-6.8, 7.72, 36.19], [-6.8, 6.1, 35.33], [-6.8, 4.47, 34.34], [-6.8, 4.48, 32.37], [-6.8, 4.46, 30.38], [-6.8, 7.72, 29.4], [-6.8, 6.06, 28.47], [-6.81, 6.04, 26.4], [-8.2, 5.29, 36.19], [-8.2, 3.66, 35.33], [-8.2, 2.04, 34.34], [-8.21, 2.04, 32.37], [-8.2, 2.05, 30.38], [-8.21, 5.28, 29.44], [-8.22, 3.67, 28.47], [-8.17, 3.57, 26.36]], "relaxed_positions_A": [[-9.38, 1.09, 7.01], [-7.03, 8.15, 7.16], [-7.03, 3.17, 7.39], [-4.69, 5.43, 7.31], [-7.04, 3.32, 10.51], [-4.69, 0.67, 10.53], [-4.69, 5.57, 10.54], [-7.04, 7.78, 10.68], [-9.38, 5.58, 13.79], [-7.04, 2.95, 13.92], [-7.04, 7.82, 13.92], [-4.69, 0.32, 14.05], [-7.04, 7.85, 17.16], [-4.69, 5.21, 17.3], [-4.69, 0.34, 17.3], [-7.04, 2.58, 17.43], [-9.4, 0.36, 20.46], [-7.05, 7.44, 20.64], [-7.07, 2.61, 20.72], [-4.71, 4.79, 20.83], [-7.16, 2.45, 24.06], [-9.46, -0.08, 23.7], [-9.43, 4.88, 24.15], [-7.02, 7.44, 24.28], [-4.69, 1.09, 7.01], [-2.34, 8.15, 7.16], [-2.34, 3.17, 7.39], [-0.0, 5.43, 7.31], [-2.35, 3.32, 10.51], [-0.0, 0.67, 10.53], [-14.07, 5.57, 10.54], [-2.35, 7.78, 10.68], [-4.69, 5.58, 13.79], [-2.35, 2.95, 13.92], [-2.35, 7.82, 13.92], [0.0, 0.32, 14.05], [-2.35, 7.85, 17.16], [0.0, 5.21, 17.3], [0.0, 0.34, 17.3], [-2.35, 2.58, 17.43], [-4.7, 0.37, 20.47], [-2.36, 7.42, 20.65], [-2.36, 2.61, 20.67], [-0.02, 4.79, 20.82], [-2.4, 2.34, 24.2], [-4.69, 9.72, 23.71], [-4.81, 4.81, 24.17], [-2.4, 7.14, 24.25], [-14.07, 1.09, 7.01], [-11.72, 8.15, 7.16], [-11.73, 3.17, 7.39], [-9.38, 5.43, 7.31], [-11.73, 3.32, 10.51], [-9.38, 0.67, 10.53], [-9.38, 5.57, 10.54], [-11.73, 7.78, 10.68], [-14.08, 5.58, 13.79], [-11.73, 2.95, 13.92], [-11.73, 7.82, 13.92], [-9.38, 0.32, 14.05], [-11.73, 7.85, 17.16], [-9.38, 5.21, 17.3], [-9.38, 0.34, 17.3], [-11.73, 2.58, 17.43], [-14.09, 0.37, 20.47], [-11.76, 7.43, 20.64], [-11.74, 2.61, 20.69], [-9.41, 4.82, 20.81], [-11.73, 2.42, 24.09], [-14.15, 9.72, 23.72], [0.0, 4.83, 24.16], [-11.83, 7.34, 24.22], [-9.59, 2.86, 36.22], [-9.59, 1.23, 35.35], [-9.59, 9.35, 34.36], [-9.59, 9.35, 32.4], [-9.59, 9.36, 30.4], [-9.59, 2.86, 29.43], [-9.59, 1.23, 28.48], [-9.6, 1.26, 26.39], [-11.0, 0.42, 36.22], [-11.0, 8.53, 35.35], [-11.0, 6.91, 34.36], [-11.0, 6.92, 32.4], [-11.01, 6.92, 30.4], [-11.0, 0.43, 29.43], [-10.98, 8.55, 28.47], [-11.02, 8.49, 26.42], [-9.59, 7.72, 36.22], [-9.59, 6.1, 35.35], [-9.59, 4.48, 34.36], [-9.59, 4.48, 32.4], [-9.6, 4.48, 30.41], [-9.59, 7.72, 29.44], [-9.59, 6.09, 28.51], [-9.58, 6.13, 26.33], [-11.0, 5.29, 36.22], [-11.0, 3.67, 35.35], [-11.0, 2.04, 34.36], [-11.0, 2.05, 32.4], [-11.0, 2.05, 30.39], [-11.0, 5.29, 29.45], [-10.99, 3.68, 28.47], [-11.02, 3.64, 26.36], [-12.41, 2.86, 36.22], [-12.41, 1.23, 35.35], [-12.4, 9.35, 34.36], [-12.41, 9.35, 32.4], [-12.41, 9.35, 30.4], [-12.41, 2.86, 29.43], [-12.42, 1.22, 28.46], [-12.38, 1.26, 26.37], [-13.81, 0.42, 36.22], [-13.81, 8.53, 35.35], [-13.81, 6.91, 34.36], [-13.82, 6.92, 32.4], [-13.81, 6.93, 30.4], [-13.81, 0.43, 29.43], [-13.82, 8.55, 28.48], [-13.75, 8.49, 26.39], [-12.41, 7.72, 36.22], [-12.41, 6.1, 35.35], [-12.4, 4.48, 34.36], [-12.41, 4.48, 32.4], [-12.4, 4.47, 30.41], [-12.41, 7.73, 29.43], [-12.41, 6.08, 28.49], [-12.38, 6.1, 26.42], [-13.81, 5.29, 36.22], [-13.81, 3.67, 35.35], [-13.81, 2.04, 34.36], [-13.82, 2.05, 32.4], [-13.81, 2.05, 30.4], [-13.81, 5.29, 29.46], [-13.82, 3.68, 28.5], [-13.82, 3.62, 26.33], [-1.15, 2.86, 36.22], [-1.15, 1.23, 35.35], [-1.14, 9.35, 34.36], [-1.15, 9.35, 32.4], [-1.15, 9.36, 30.4], [-1.14, 2.87, 29.44], [-1.13, 1.23, 28.46], [-1.19, 1.28, 26.39], [-2.55, 0.42, 36.22], [-2.55, 8.53, 35.35], [-2.55, 6.91, 34.36], [-2.56, 6.92, 32.4], [-2.56, 6.93, 30.4], [-2.56, 0.44, 29.43], [-2.56, 8.57, 28.47], [-2.56, 8.55, 26.42], [-1.15, 7.72, 36.22], [-1.15, 6.1, 35.35], [-1.14, 4.48, 34.36], [-1.15, 4.48, 32.4], [-1.15, 4.48, 30.41], [-1.14, 7.74, 29.43], [-1.13, 6.09, 28.49], [-1.19, 6.17, 26.42], [-2.55, 5.29, 36.22], [-2.55, 3.67, 35.35], [-2.55, 2.04, 34.36], [-2.56, 2.05, 32.4], [-2.55, 2.05, 30.39], [-2.56, 5.3, 29.44], [-2.56, 3.7, 28.48], [-2.54, 3.71, 26.4], [-3.96, 2.86, 36.22], [-3.96, 1.23, 35.35], [-3.96, 9.35, 34.36], [-3.96, 9.35, 32.4], [-3.96, 9.36, 30.4], [-3.97, 2.87, 29.44], [-3.98, 1.24, 28.47], [-3.89, 1.29, 26.38], [-5.37, 0.42, 36.22], [-5.37, 8.53, 35.35], [-5.37, 6.91, 34.36], [-5.37, 6.92, 32.4], [-5.37, 6.93, 30.4], [-5.37, 0.43, 29.43], [-5.36, 8.55, 28.47], [-5.46, 8.48, 26.39], [-3.96, 7.72, 36.22], [-3.96, 6.1, 35.35], [-3.96, 4.48, 34.36], [-3.96, 4.48, 32.4], [-3.96, 4.48, 30.41], [-3.96, 7.73, 29.43], [-3.98, 6.09, 28.49], [-3.92, 6.17, 26.39], [-5.37, 5.29, 36.22], [-5.37, 3.67, 35.35], [-5.37, 2.04, 34.36], [-5.37, 2.05, 32.4], [-5.37, 2.05, 30.4], [-5.37, 5.28, 29.46], [-5.37, 3.68, 28.5], [-5.35, 3.63, 26.35], [-6.78, 2.86, 36.22], [-6.78, 1.23, 35.35], [-6.77, 9.35, 34.36], [-6.78, 9.35, 32.4], [-6.78, 9.34, 30.39], [-6.77, 2.86, 29.43], [-6.77, 1.22, 28.46], [-6.77, 1.26, 26.36], [-8.18, 0.42, 36.22], [-8.18, 8.53, 35.35], [-8.18, 6.91, 34.36], [-8.19, 6.92, 32.4], [-8.18, 6.92, 30.4], [-8.19, 0.43, 29.43], [-8.21, 8.55, 28.47], [-8.15, 8.49, 26.42], [-6.78, 7.72, 36.22], [-6.78, 6.1, 35.35], [-6.77, 4.48, 34.36], [-6.78, 4.48, 32.4], [-6.78, 4.47, 30.41], [-6.78, 7.73, 29.42], [-6.78, 6.07, 28.49], [-6.78, 6.07, 26.43], [-8.18, 5.29, 36.22], [-8.18, 3.67, 35.35], [-8.18, 2.04, 34.36], [-8.19, 2.05, 32.4], [-8.18, 2.05, 30.4], [-8.19, 5.28, 29.45], [-8.19, 3.68, 28.47], [-8.13, 3.62, 26.36]], "largest_force_eV_per_A": 0.034}, "run_times": ["structure search with the learned potential PET-MAD and D3 (232 atoms): 541 s on 16 vCPUs (AMD EPYC).", "r²SCAN+rVV10 potentials and edges of a bulk crystal in our DFT code (4 atoms): 5 s on 16 vCPUs (AMD EPYC).", "HSE06 band edges of a bulk crystal in our DFT code (4 atoms): 9 s on 16 vCPUs (AMD EPYC).", "r²SCAN+rVV10 relaxation of a slab in our DFT code, 5 runs (72 to 232 atoms): 101 to 3,468 s each on 16 vCPUs (AMD EPYC, Intel Xeon).", "r²SCAN+rVV10 single point of a slab in our DFT code, 5 runs (72 to 232 atoms): 45 to 1,106 s each on 16 vCPUs (AMD EPYC, Intel Xeon)."]}